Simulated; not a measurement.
{"formula": "FrYMnTe3", "space_group": "Cmcm", "property": "magnetic ground state among collinear orders", "method": {"name": "r²SCAN+rVV10", "program": "dft", "known_error": "On insulators without a U in our tests, it told rightly whether a magnet has a net moment or is an antiferromagnet in 124 of 135, missed measured ordered moments by 0.4 μB on average, and gave an order to 9 of 22 that really have none."}, "notes": ["The moments are spins alone, and a site's is that within a sphere whose radius is about 0.4 of its atom's shortest bond.", "The values with spin–orbit coupling rest on a further run, with no atom moved and the spins started along c. All the others leave it out.", "Nearly all the compounds of Fr from which the hull is built are copies of like elements' compounds, so a missing competing phase is likelier than usual.", "Without a U, the gap in r²SCAN+rVV10 of a compound with moments on an open d shell can be several times too narrow.", "With spin–orbit coupling a gap in r²SCAN+rVV10 is usually too narrow, so it needn't be nearer the real one than the gap without."], "caution": "Some of these results are doubtful; see the notes after them.", "values": {"magnetic_order": "antiferromagnetic", "kind_of_order_is_decided_in_this_method": true, "net_moment_μB_per_formula_unit": 0.0, "site_moments_μB": {"Mn": [4.27, -4.27]}, "with_spin_orbit": {"sizes_of_spin_moments_μB": {"Mn": 4.26}}, "without_it_on_the_same_k_points": {"sizes_of_spin_moments_μB": {"Mn": 4.27}}, "list_of_orders": [{"order": "the ground state's order (spins opposed in all of the Mn–Mn pairs at 4.46 Å, none at 6.03 Å and half at 8.80 Å)", "energy_meV_per_magnetic_atom": -56}, {"order": "spins opposed in all of the Mn–Mn pairs at 4.46 Å, half at 6.03 Å and half at 8.80 Å", "energy_meV_per_magnetic_atom": -46}, {"order": "spins opposed in all of the Mn–Mn pairs at 4.46 Å, all at 6.03 Å and half at 8.80 Å", "energy_meV_per_magnetic_atom": -35}, {"order": "spins opposed in none of the Mn–Mn pairs at 4.46 Å, all at 6.03 Å and none at 8.80 Å", "energy_meV_per_magnetic_atom": -33}, {"order": "parallel spins", "energy_meV_per_magnetic_atom": 0}]}, "structure": {"cell": {"a": 4.432, "b": 17.061, "c": 11.729}, "sites": [["Fr", "4c", 0, 0.257, 0.25], ["Y", "4a", 0, 0, 0], ["Mn", "4c", 0, 0.5399, 0.25], ["Te", "4c", 0, 0.9438, 0.25], ["Te", "8f", 0, 0.3787, 0.5533]], "relaxed_in": "r²SCAN+rVV10", "starting_structure": "a guess, made by putting other elements into a structure that a learned potential had relaxed, and scaling its cell"}, "ground_state": {"method": "r²SCAN+rVV10", "program": "dft", "energy_above_hull_meV_per_atom": 0}, "notes_on_the_results": {"notes": ["By their coarse meshes of k-points, the list's energies can be several meV off.", "Spins are opposed in all of the Mn–Mn pairs at 4.43 Å and in none at 6.02 Å. The spins form alternating (110) layers, 4.3 Å apart.", "This is the lowest state found from nine collinear starts. The list's distances and energies, per Mn, are from rougher runs with fewer k-points, on the structure relaxed from parallel spins. With the two compared states relaxed and with the full k-points, this state lies 58 meV per Mn below parallel spins. The list leaves out further states, from −33 up.", "The ground state's band edges weren't searched for again with spin–orbit coupling, so its gap with that may be too wide."]}}